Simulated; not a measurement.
{"formula": "LaYPd4Si4", "space_group": "P4/mmm", "property": "Bader charges", "method": {"name": "r²SCAN, with Bader's analysis of the density", "program": "our DFT code", "known_error": "In our tests on over 100 crystals, our DFT code's and VASP's mean charges of an element differed by 0.01 e in the median, and by about 0.3 e at most, in perchlorates, where our DFT code's match a calculation with all the electrons."}, "notes": ["Sites are numbered by element in the order of the structure's list, and are given only where an element's atoms differ by 0.05 e or more.", "A Bader charge is not an oxidation state: in a salt it's usually smaller, and in an alloy it also counts how the atoms share the space.", "Our own script averages the atoms' charges, and gives any maximum of the density on a bond between two like atoms of a non-metal or metalloid to those atoms.", "Electrons between the atoms, as in an electride, count as an atom's unless the density has a maximum there."], "values": {"mean_charges_e": {"La": 1.57, "Y": 1.8, "Pd": -0.81, "Si": -0.03}, "charges_of_unlike_sites_e": {"Si1": 0.0, "Si2": -0.07}, "mean_basin_volumes_Å3": {"La": 20.4, "Y": 15.3, "Pd": 19.1, "Si": 16.1}}, "structure": {"cell": {"a": 4.22, "c": 9.91}, "sites": [["La", "1a", 0, 0, 0], ["Y", "1d", 0.5, 0.5, 0.5], ["Pd", "4i", 0, 0.5, 0.2559], ["Si", "2g", 0, 0, 0.3824], ["Si", "2h", 0.5, 0.5, 0.122]], "relaxed_in": "r²SCAN", "starting_structure": "a guess, made by putting other elements into another crystal's structure, and relaxing or resizing it with learned potentials"}, "ground_state": {"method": "r²SCAN", "program": "our DFT code", "energy_above_hull_meV_per_atom": 3, "magnetic_order": "none"}, "run_times": {"this_property": ["Our DFT code, r²SCAN single point with Bader charges (10 atoms, 486 k-points): 33 s on 4 vCPUs (AMD EPYC)."]}}